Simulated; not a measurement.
{"formula": "BaLaSb2S6", "space_group": "P2_1/c", "property": "Bader charges", "method": {"name": "r²SCAN+rVV10, with Bader's analysis of the density", "program": "our DFT code", "known_error": "In our tests on over 100 crystals, our DFT code's and VASP's mean charges of an element differed by 0.01 e in the median, and by about 0.3 e at most, in perchlorates, where our DFT code's match a calculation with all the electrons."}, "notes": ["Sites are numbered by element in the order of the structure's list, and are given only where an element's atoms differ by 0.05 e or more.", "A Bader charge is not an oxidation state: in a salt it's usually smaller, and in an alloy it also counts how the atoms share the space.", "Our own script averages the atoms' charges, and gives any maximum of the density on a bond between two like atoms of a non-metal or metalloid to those atoms.", "The values leave out spin–orbit coupling.", "The remaining notes are on the crystal's structure and ground state.", "The gap in r²SCAN+rVV10 is typically 20 to 30% too narrow, by our tests."], "structure": {"cell": {"a": 4.294, "b": 14.904, "c": 16.007, "beta": 92.5}, "sites": [["Ba", "4e", 0.2621, 0.2045, 0.1731], ["La", "4e", 0.3053, 0.1236, 0.904], ["Sb", "4e", 0.2831, 0.53, 0.8084], ["Sb", "4e", 0.3088, 0.6382, 0.0292], ["S", "4e", 0.153, 0.0121, 0.0527], ["S", "4e", 0.2144, 0.6692, 0.7246], ["S", "4e", 0.2305, 0.7067, 0.4792], ["S", "4e", 0.2615, 0.1808, 0.3721], ["S", "4e", 0.315, 0.099, 0.5883], ["S", "4e", 0.336, 0.5313, 0.2881]], "relaxed_in": "r²SCAN+rVV10", "starting_structure": "a guess, made by putting other elements into another crystal's structure, and relaxing or resizing it with learned potentials"}, "values": {"mean_charges_e": {"Ba": 1.51, "La": 1.93, "Sb": 1.25, "S": -0.99}, "charges_of_unlike_sites_e": {"S1": -0.67, "S2": -1.13, "S3": -1.11, "S4": -1.02, "S5": -0.97, "S6": -1.04}, "mean_basin_volumes_Å3": {"Ba": 26.1, "La": 20.2, "Sb": 22.9, "S": 27.3}}, "ground_state": {"method": "r²SCAN+rVV10", "program": "our DFT code", "energy_above_hull_meV_per_atom": 0, "magnetic_order": "none"}, "run_times": {"this_property": ["Our DFT code, r²SCAN+rVV10 single point with Bader charges (40 atoms, 40 k-points): 49 s on 16 vCPUs (AMD EPYC)."]}}